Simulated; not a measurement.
{"formula": "Fr2PuO5", "space_group": "P4/mmm", "property": "plasma frequency and Fermi velocity", "method": {"name": "r²SCAN+U (U = 1 eV on Pu)", "program": "The DFT code and BoltzTraP2 26.3.1", "known_error": "In our tests on 28 metals, its plasma frequencies missed the measured ones by 13% in the median and were mostly too high, most of all in the magnets Fe and FeSn, at 1.7 and 2.6 times the measured."}, "notes": ["BoltzTraP2 interpolated the bands from 249 irreducible k-points. The sums over the Fermi surface are at 300 K, without spin–orbit coupling, averaged over magnetic domains. The plasma frequency is Drude's, unscreened. All electrons are taken to have one mean free path λ, which isn't calculated. Correlations that make electrons heavier are left out.", "In reality an actinide's 5f bands are much changed by spin–orbit coupling and by correlation, which are left out, so these figures are only a rough guide wherever those bands reach the Fermi level.", "These figures depend on the U, and this method can leave a real Mott insulator metallic.", "These are the figures of the magnetic order that is given, and can change much with that order.", "The remaining notes are on the crystal's structure and ground state.", "Nearly all the compounds of Fr from which the hull is built are copies of like elements' compounds, so a missing competing phase is likelier than usual.", "r²SCAN+U can choose the wrong magnetic order, or give one to a crystal that really has none."], "caution": "Some of these results are doubtful; see the notes after them.", "values": {"plasma_frequency_eV": 0.85, "rms_fermi_velocity_1e5_m_per_s": 1.2, "resistivity_times_mean_free_path_1e-16_ohm_m2": 86.5, "lowest_plasma_frequency_eV": 0.23, "highest_plasma_frequency_eV": 1.43, "resistivity_times_mean_free_path_along_best_axis_1e-16_ohm_m2": 31.2, "resistivity_times_mean_free_path_along_worst_axis_1e-16_ohm_m2": 764}, "structure": {"cell": {"a": 6.79, "c": 4.389}, "sites": [["Fr", "2e", 0, 0.5, 0.5], ["Pu", "1a", 0, 0, 0], ["O", "1b", 0, 0, 0.5], ["O", "4j", 0.194, 0.194, 0]], "relaxed_in": "r²SCAN+U (U = 1 eV on Pu)", "starting_structure": "a guess, made by putting other elements into another crystal's structure, with its cell estimated from like compounds, by learned potentials and a fit to DFT's volumes"}, "ground_state": {"method": "r²SCAN+U", "program": "dft", "energy_above_hull_meV_per_atom": 89, "magnetic_order": "antiferromagnetic", "kind_of_order_is_decided_in_this_method": false}, "notes_on_the_results": {"notes": ["The plasma frequency is 0.23 eV in the ab plane and 1.43 along c, with a root mean square of 0.85. On their own k-mesh, these sums have 0.48 states per eV and atom at the Fermi level.", "The resistivity times λ is 764 × 10⁻¹⁶ Ω m² in the ab plane and 31.2 along c, with a harmonic mean of 86.5.", "A plasma frequency under 0.2 eV may be mostly the k-mesh's noise.", "Its free electrons move almost only along one direction. Such a metal often opens a gap by a Peierls distortion, which needs a larger cell or less symmetry than the relaxation allows.", "The remaining notes are on the crystal's structure and ground state.", "The ground state's moments on plutonium are the spins alone, without the orbital moments that spin–orbit coupling brings. The real moments on plutonium, and their order, may be quite different, or they may vanish.", "The magnetic order is undecided, since the lowest states are too close to rank with confidence.", "The crystal comes out as a metal with its U, which suits insulators: a U favours moments, and an order of charges or orbitals that would open a gap can be missed.", "Spin–orbit coupling takes the ground state's density of states at the Fermi level from 0.48 to 0.31 per eV per atom."]}, "run_times": {"this_property": ["r²SCAN+U single point with band energies, 5 runs (16 atoms, 216 k-points, spin-polarised): from 80 s (bands at 48 k-points) to 4.5 min (bands at 320 k-points) on 16 vCPUs (Intel Xeon), summing to 14 min.", "BoltzTraP2, band interpolation and Boltzmann transport, 3 runs (16 atoms, 8 bands): from 2 s (48 irreducible k-points) to 2 s (249 irreducible k-points) on 4 vCPUs (Intel Xeon), summing to 6 s.", "Together these used 3.8 vCPU-hours."]}}